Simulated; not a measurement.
{"series": "Wet etching by H₂O₂ with NH₃, as an oxidant, with 3 further water molecules: MH₂(OH)–M′H₃", "what_changes": "the elements M and M′", "about": "These values are gathered from the members' own records, and the series may have further members that aren't given here. A pair of members is compared in the methods that have both. The methods disagree on it if two put it in opposite orders, each by more than any stated margin, and it's otherwise too close to tell if one is within that margin. Signs are counted likewise. A percentage is null where the mean size is within the margin. Agreement between methods doesn't show that they're right.", "quantities": [{"quantity": "the free-energy barrier at 25 °C, in kJ/mol, as the largest rise from the separate reactants, their complex or an intermediate", "methods_and_checks": ["Each cluster is a free molecule, whose name gives the bond that breaks after a dash, or as atoms 1 and 2 of its SMILES, and one step's rate isn't a film's etch rate. The functionals' values are def2-TZVPD single points by PySCF 2.15.1, in SMD water unless another continuum is named, on B3LYP-D4's structures, which a learned potential proposed, and with B3LYP-D4's vibrations. Any CCSD(T) is Psi4 1.11's DLPNO, with MP2's correction to the basis limit and ωB97M-V's solvation. The separate reactants are the cluster alone, and the etchant with its waters, each at 1 mol/L but for water, which is pure. Every method's barrier is along the path whose top is the lowest found by ωB97M-V, though it may start from a minimum beside that path, and every method's highest free energy is on that same path, which needn't be the lowest by the other methods. These calculations missed their check against measurements. ωB97M-V's barriers are 13 kJ/mol (17%) off on average for molecules in water, and order 49 of 53 clearly different pairs rightly, but its differences are about as far off as the measured ones are large. Against films' etch rates it's 27 kJ/mol (30%) off for Si, Ge and their compounds, and 44 (54%) too low for metals' oxides. It orders only 24 of 35 clear pairs of films rightly, and wrongly makes nitride faster than silica in dilute HF, and Ge slower than Si in H₂O₂.", "In our oxidations by peroxides, ωB97M-V is on average 14 kJ/mol (about 12% of the barrier) above CCSD(T) at 100 highest saddles whose O–O is over 1.7 Å, by up to 49, but on average level with it at 292 shorter ones. So a barrier with a long O–O is probably too high, and its choice between two mechanisms with unlike O–O lengths is unreliable.", "The products' complex is the lowest oxidised form that was found, which may lie further steps beyond the last saddle.", "The etchant's parts start together, and the cost of bringing them together from a dilute bath is left out."], "members": [{"member": "SiH₂(OH)–SiH₃", "note": "Oxidation in several steps. Its zero leaves out the coming together of NH₃ and H₂O₂ from a dilute bath, whose free energy is +3 kJ/mol by ωB97M-V at 1 mol/L, from three waters round each.", "ωB97M-V": 51.1, "PBE0-D3(BJ)": 44.8, "r²SCAN-D4": 29.0, "LC-ωPBE-D3(BJ)": 71.2, "CCSD(T)": 50.6, "ωB97M-V in C-PCM": 54.9}, {"member": "SiH₂(OH)–GeH₃", "note": "Oxidation in several steps. Its zero leaves out the coming together of NH₃ and H₂O₂ from a dilute bath, whose free energy is +3 kJ/mol by ωB97M-V at 1 mol/L, from three waters round each.", "ωB97M-V": 45.6, "PBE0-D3(BJ)": 35.7, "r²SCAN-D4": 26.1, "LC-ωPBE-D3(BJ)": 65.4, "ωB97M-V in C-PCM": 45.0}, {"member": "GeH₂(OH)–SiH₃", "note": "Oxidation in several steps. Its zero leaves out the coming together of NH₃ and H₂O₂ from a dilute bath, whose free energy is +3 kJ/mol by ωB97M-V at 1 mol/L, from three waters round each.", "ωB97M-V": 70.2, "PBE0-D3(BJ)": 62.5, "r²SCAN-D4": 44.7, "LC-ωPBE-D3(BJ)": 100.9, "ωB97M-V in C-PCM": 64.5}, {"member": "GeH₂(OH)–GeH₃", "note": "Oxidation in one step. Its zero leaves out the coming together of NH₃ and H₂O₂ from a dilute bath, whose free energy is +3 kJ/mol by ωB97M-V at 1 mol/L, from three waters round each.", "ωB97M-V": 114.0, "PBE0-D3(BJ)": 99.5, "r²SCAN-D4": 66.1, "LC-ωPBE-D3(BJ)": 139.2, "ωB97M-V in C-PCM": 109.0}], "agreement": {"margin": 4.0, "all methods": {"on_each_member's_sign": {"agree": 4, "disagree": 0}, "on_each_pair's_order": {"agree": 5, "disagree": 0, "too_close_to_tell": 1}}, "PBE0-D3(BJ) against ωB97M-V": {"on_each_member's_sign": {"agree": 4, "disagree": 0}, "on_each_pair's_order": {"agree": 6, "disagree": 0}, "mean_difference": -9.6, "mean_absolute_difference_as_percent_of_the_mean_size": 13.7, "mean_absolute_difference_in_changes_between_members_as_percent_of_their_mean_size": 11.9}, "r²SCAN-D4 against ωB97M-V": {"on_each_member's_sign": {"agree": 4, "disagree": 0}, "on_each_pair's_order": {"agree": 5, "disagree": 0, "too_close_to_tell": 1}, "mean_difference": -28.8, "mean_absolute_difference_as_percent_of_the_mean_size": 40.9, "mean_absolute_difference_in_changes_between_members_as_percent_of_their_mean_size": 39.5}, "LC-ωPBE-D3(BJ) against ωB97M-V": {"on_each_member's_sign": {"agree": 4, "disagree": 0}, "on_each_pair's_order": {"agree": 6, "disagree": 0}, "mean_difference": 23.9, "mean_absolute_difference_as_percent_of_the_mean_size": 34.1, "mean_absolute_difference_in_changes_between_members_as_percent_of_their_mean_size": 16.9}, "ωB97M-V in C-PCM against ωB97M-V": {"on_each_member's_sign": {"agree": 4, "disagree": 0}, "on_each_pair's_order": {"agree": 6, "disagree": 0}, "mean_difference": -1.88, "mean_absolute_difference_as_percent_of_the_mean_size": 5.4, "mean_absolute_difference_in_changes_between_members_as_percent_of_their_mean_size": 14.7}}}, {"quantity": "the path's highest free energy above the separate reactants at 25 °C, in kJ/mol", "methods_and_checks": ["Each cluster is a free molecule, whose name gives the bond that breaks after a dash, or as atoms 1 and 2 of its SMILES, and one step's rate isn't a film's etch rate. The functionals' values are def2-TZVPD single points by PySCF 2.15.1, in SMD water unless another continuum is named, on B3LYP-D4's structures, which a learned potential proposed, and with B3LYP-D4's vibrations. Any CCSD(T) is Psi4 1.11's DLPNO, with MP2's correction to the basis limit and ωB97M-V's solvation. The separate reactants are the cluster alone, and the etchant with its waters, each at 1 mol/L but for water, which is pure. Every method's barrier is along the path whose top is the lowest found by ωB97M-V, though it may start from a minimum beside that path, and every method's highest free energy is on that same path, which needn't be the lowest by the other methods. These calculations missed their check against measurements. ωB97M-V's barriers are 13 kJ/mol (17%) off on average for molecules in water, and order 49 of 53 clearly different pairs rightly, but its differences are about as far off as the measured ones are large. Against films' etch rates it's 27 kJ/mol (30%) off for Si, Ge and their compounds, and 44 (54%) too low for metals' oxides. It orders only 24 of 35 clear pairs of films rightly, and wrongly makes nitride faster than silica in dilute HF, and Ge slower than Si in H₂O₂.", "In our oxidations by peroxides, ωB97M-V is on average 14 kJ/mol (about 12% of the barrier) above CCSD(T) at 100 highest saddles whose O–O is over 1.7 Å, by up to 49, but on average level with it at 292 shorter ones. So a barrier with a long O–O is probably too high, and its choice between two mechanisms with unlike O–O lengths is unreliable.", "The products' complex is the lowest oxidised form that was found, which may lie further steps beyond the last saddle.", "The etchant's parts start together, and the cost of bringing them together from a dilute bath is left out."], "members": [{"member": "SiH₂(OH)–SiH₃", "ωB97M-V": 51.1, "PBE0-D3(BJ)": 44.8, "r²SCAN-D4": 29.0, "LC-ωPBE-D3(BJ)": 71.2, "CCSD(T)": 50.6, "ωB97M-V in C-PCM": 54.9}, {"member": "SiH₂(OH)–GeH₃", "ωB97M-V": 45.6, "PBE0-D3(BJ)": 35.7, "r²SCAN-D4": 26.1, "LC-ωPBE-D3(BJ)": 65.4, "ωB97M-V in C-PCM": 45.0}, {"member": "GeH₂(OH)–SiH₃", "ωB97M-V": 70.2, "PBE0-D3(BJ)": 62.5, "r²SCAN-D4": 44.7, "LC-ωPBE-D3(BJ)": 100.9, "ωB97M-V in C-PCM": 64.5}, {"member": "GeH₂(OH)–GeH₃", "ωB97M-V": 114.0, "PBE0-D3(BJ)": 99.5, "r²SCAN-D4": 66.1, "LC-ωPBE-D3(BJ)": 139.2, "ωB97M-V in C-PCM": 109.0}], "agreement": {"margin": 4.0, "all methods": {"on_each_member's_sign": {"agree": 4, "disagree": 0}, "on_each_pair's_order": {"agree": 5, "disagree": 0, "too_close_to_tell": 1}}, "PBE0-D3(BJ) against ωB97M-V": {"on_each_member's_sign": {"agree": 4, "disagree": 0}, "on_each_pair's_order": {"agree": 6, "disagree": 0}, "mean_difference": -9.6, "mean_absolute_difference_as_percent_of_the_mean_size": 13.7, "mean_absolute_difference_in_changes_between_members_as_percent_of_their_mean_size": 11.9}, "r²SCAN-D4 against ωB97M-V": {"on_each_member's_sign": {"agree": 4, "disagree": 0}, "on_each_pair's_order": {"agree": 5, "disagree": 0, "too_close_to_tell": 1}, "mean_difference": -28.8, "mean_absolute_difference_as_percent_of_the_mean_size": 40.9, "mean_absolute_difference_in_changes_between_members_as_percent_of_their_mean_size": 39.5}, "LC-ωPBE-D3(BJ) against ωB97M-V": {"on_each_member's_sign": {"agree": 4, "disagree": 0}, "on_each_pair's_order": {"agree": 6, "disagree": 0}, "mean_difference": 23.9, "mean_absolute_difference_as_percent_of_the_mean_size": 34.1, "mean_absolute_difference_in_changes_between_members_as_percent_of_their_mean_size": 16.9}, "ωB97M-V in C-PCM against ωB97M-V": {"on_each_member's_sign": {"agree": 4, "disagree": 0}, "on_each_pair's_order": {"agree": 6, "disagree": 0}, "mean_difference": -1.88, "mean_absolute_difference_as_percent_of_the_mean_size": 5.4, "mean_absolute_difference_in_changes_between_members_as_percent_of_their_mean_size": 14.7}}}]}